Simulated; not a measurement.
{"material": "P4/mmm CoPt(101) on P6₃/mmc MoS₂(0001)", "family": "metals on semiconductors and insulators", "design": {"substrate": "MoS2", "film": "CoPt", "fit": 1}, "method": "One abrupt interface between two stoichiometric slabs in vacuum, at 0 K, with the film strained to the substrate. Indices are on the axes of each space group's standard setting. Each crystal was relaxed beforehand in r²SCAN+rVV10 in VASP. The learned potential PET-MAD ranked its faces and endings, and with D3 chose the arrangement, and but for magnetic metals and some other magnets set the film's thinning and inner displacements and each slab's far face, which DFT holds as they are. r²SCAN+rVV10 in our DFT code (PAW, 480 eV, dipole correction) relaxed up to 6 Å on each side of the interface, and the same atoms of each slab alone, for up to three pairs of endings. The values are those of the pair with the highest work of separation less the cost of its two cuts, which is the potential's less what the bare slabs gain in DFT. Band edges are those of the unstrained bulk crystals in HSE06, plus any spin–orbit shift from r²SCAN in VASP, lined up by the atoms' potentials in each slab's middle, and followed to the interface along any field there.", "check_against_measurements": {"summary": "The barriers were compared with published measurements on 249 pairs, whatever face was measured and with a pair's two barriers related by its measured gap, and were 0.45 eV off for electrons and 0.53 for holes (root mean square), with the largest misses on wide gaps. Their differences between two substrates under one metal beat predicting none, though for electrons only narrowly without the gaps of over 5 eV, but those between two metals on one substrate didn't: they were 0.44 eV off against 0.38, though 70% of those measured at 0.2 eV or more had the right sign. The works were compared with those of 62 pairs, mostly from liquid drops on ceramics or glass and then raised by 28% (the median by which the solid metals' calculated surface energies exceed their liquids' measured surface tensions), and were 0.76 J/m² too high on average, most of all on nitrides, SiC and diamond, and their differences were worse than predicting none (1.04 against 0.54 J/m²). The dipole is unchecked. Where two metals' barriers were calculated to differ by 0.65 eV or more, the measured difference was typically a third of that, so a ranking of metals is the calculation's, and may not hold in real contacts. The 25 electron barriers that were calculated at 0.6 eV or less, with 1.5 eV or more for holes, were 0.5 eV too low on average. About a fifth of the library was added after this comparison: most of its magnets, ordered alloys and semimetals, every crystal of over 24 atoms, and those with Pr, Nd or a noble gas. Eleven electron barriers with those metals, seven of them Cr's, were then 0.77 eV off, or 0.43 without Cr on BN, which was 2.2 eV too low. Three more were stopped unfinished.", "properties": {"electron barrier": {"bar": "missed, with an error in a change of substrate of 0.63 eV, against a bar of 0.40 and 1.31 for predicting no change", "least_change_taken_as_resolved": "0.65 eV"}, "hole barrier": {"bar": "missed, with an error in a change of substrate of 0.80 eV, against a bar of 0.40 and 1.71 for predicting no change", "least_change_taken_as_resolved": "0.8 eV"}}, "failed": {"a barrier's change between two metals on one substrate": "an error of 0.44 eV, against a bar of 0.40 and 0.38 for predicting no change", "work of separation": "an error in a change of 1.04 J/m², against a bar of 0.45 and 0.54 for predicting no change"}}, "known_limit": "Against measurements of liquid metals on crystals with a gap, this method's works of separation did worse than predicting no change. They are those of ideal, clean faces, and can be many times the measured ones, above all on diamond, SiC and nitrides.", "warnings": ["Nothing tests how far the two crystals would react in time, or whether this interface could be grown. Other faces, endings or oxygen contents can give very different values."], "substrate": {"formula": "MoS2", "space_group": "P6_3/mmc", "lattice_lengths_A": [3.175, 3.175, 12.402], "face": "(0001)", "cells_in_the_ending": 1, "outer_planes_before_relaxing": "S, Mo at 1.6 Å", "on_the_relaxed_bare_face": "each element's outermost atom lies at a depth of 0.0 Å for S and 1.6 Å for Mo", "hse06_gap_eV": 1.45, "r2scan_rvv10_gap_without_spin_orbit_coupling_eV": 1.01, "spin_orbit_coupling_included": true, "bare_ionisation_energy_eV": 5.73, "bare_electron_affinity_eV": 4.29}, "film": {"formula": "CoPt", "space_group": "P4/mmm", "lattice_lengths_A": [2.672, 2.672, 3.711], "face": "(101)", "cells_in_the_ending": 1, "outer_planes_before_relaxing": "CoPt, CoPt at 2.2 Å", "on_the_relaxed_bare_face": "each element's outermost atom lies at a depth of 0.0 Å for Pt and 0.1 Å for Co", "note": "The lattice lengths are the unstrained crystal's, and the bare levels the strained film's.", "bare_work_function_eV": 5.0}, "fit": "2 cells of CoPt(101) on 3 of MoS₂(0001), with [11-1] along [1-100], in 26.2 Å² and 60 atoms; the film is strained by +4.1% and +2.9% in the plane and −3.9% along its normal", "values": {"electron_barrier_eV": 0.56, "hole_barrier_eV": 0.89, "work_of_separation_J_per_m2": 1.23, "shortest_distance_across_A": 2.35, "interface_dipole_eV": 0.16}, "standard_errors": {}, "definitions": {"electron_barrier_eV": "The substrate's conduction edge less the Fermi level.", "hole_barrier_eV": "The Fermi level less the substrate's valence edge.", "work_of_separation_J_per_m2": "The energy to part the interface into two relaxed slabs, with the film still strained.", "shortest_distance_across_A": "The shortest distance between an atom of the substrate and one of the film.", "interface_dipole_eV": "How far joining raises the film's levels against the substrate's, from where a common vacuum level puts them."}, "search": ["the learned potential PET-MAD, with D3's dispersion, relaxed 32 placings, and has a work of separation of 1.80 J/m² for this one", "MoS₂ ends, before relaxing and in one cell of its face, in S, Mo at 1.6 Å", "CoPt ends, before relaxing and in one cell of its face, in CoPt, CoPt at 2.2 Å", "CoPt's (101) is (111) on the fcc-like axes that are often used for it", "the potential has no spin, and was given Ni in place of Co", "in the search, ferromagnetic CoPt kept its bulk's structure throughout"], "other_endings": [], "bonding": "shortest distance across 2.35 Å (Pt–S, the film's atom first); contacts within 1.17 times their covalent radii and 0.7 Å of both atoms' shortest: Pt–S 7.6 per nm² at 2.35–2.37 Å, Co–S 3.8 per nm² at 2.40 Å", "structure": {"cell_A": [[0.0, 5.499, 0.0], [-4.762, -2.749, 0.0], [0.0, 0.0, 48.0]], "symbols": "S Mo S S Mo S S Mo S S Mo S S Mo S S Mo S S Mo S S Mo S S Mo S S Mo S S Mo S S Mo S Co Pt Co Pt Co Pt Co Pt Co Pt Co Pt Co Pt Co Pt Co Pt Co Pt Co Pt Co Pt", "substrate_atoms": 36, "positions_from_the_learned_potential_A": [[-1.59, 0.92, 6.91], [-3.18, 1.83, 8.47], [-1.59, 0.92, 10.02], [-3.17, 1.83, 13.07], [-1.59, 0.92, 14.63], [-3.17, 1.83, 16.18], [-1.59, 0.92, 19.27], [-3.17, 1.83, 20.83], [-1.59, 0.92, 22.38], [-3.16, 1.86, 25.38], [-1.56, 0.92, 26.92], [-3.15, 1.79, 28.47], [-3.18, -1.83, 6.91], [-0.0, 1.83, 8.47], [-3.18, -1.83, 10.02], [-0.0, 1.83, 13.07], [-3.17, -1.83, 14.63], [-0.0, 1.83, 16.18], [-3.17, -1.83, 19.27], [-0.0, 1.83, 20.83], [-3.17, -1.83, 22.38], [-4.73, -0.92, 25.37], [-3.18, -1.82, 26.96], [-0.04, 1.86, 28.55], [-0.0, 3.67, 6.91], [-1.59, -0.92, 8.47], [-0.0, 3.67, 10.02], [-1.59, 4.58, 13.07], [-0.0, 3.67, 14.63], [-1.59, 4.58, 16.18], [-0.0, 3.67, 19.27], [-1.59, 4.58, 20.83], [-0.0, 3.67, 22.38], [-1.59, 4.57, 25.38], [-4.75, 0.9, 26.92], [-1.53, 4.6, 28.47], [-2.49, -0.59, 41.09], [-0.1, 0.78, 41.09], [-1.67, 0.82, 39.0], [-1.67, 3.56, 39.0], [-0.86, 2.22, 36.92], [-0.86, 4.97, 36.92], [-2.43, -0.49, 34.84], [-0.05, 0.88, 34.84], [-1.62, 0.91, 32.75], [-1.62, 3.66, 32.75], [-3.18, -1.8, 30.67], [-0.8, -0.43, 30.67], [-0.1, 3.53, 41.09], [-2.49, 2.16, 41.09], [-4.05, 2.19, 39.0], [-4.05, -0.56, 39.0], [-3.24, 3.6, 36.92], [-3.24, 0.85, 36.92], [-0.05, 3.63, 34.84], [-2.43, 2.26, 34.84], [-4.0, 2.29, 32.75], [-4.0, -0.46, 32.75], [-0.8, 2.32, 30.67], [-3.18, 0.95, 30.67]], "relaxed_positions_A": [[-1.59, 0.92, 6.91], [-3.18, 1.83, 8.47], [-1.59, 0.92, 10.02], [-3.17, 1.83, 13.07], [-1.59, 0.92, 14.63], [-3.17, 1.83, 16.18], [-1.59, 0.92, 19.27], [-3.17, 1.83, 20.83], [-1.59, 0.92, 22.38], [-3.14, 1.86, 25.33], [-1.54, 0.92, 26.85], [-3.12, 1.77, 28.44], [-3.18, -1.83, 6.91], [-0.0, 1.83, 8.47], [-3.18, -1.83, 10.02], [0.0, 1.83, 13.07], [-3.17, -1.83, 14.63], [0.0, 1.83, 16.18], [-3.17, -1.83, 19.27], [0.0, 1.83, 20.83], [-3.17, -1.83, 22.38], [-4.7, -0.93, 25.32], [-3.13, -1.83, 26.92], [-0.01, 1.86, 28.46], [-0.0, 3.67, 6.91], [-1.59, -0.92, 8.47], [-0.0, 3.67, 10.02], [-1.59, 4.58, 13.07], [0.0, 3.67, 14.63], [-1.59, 4.58, 16.18], [0.0, 3.67, 19.27], [-1.59, 4.58, 20.83], [0.0, 3.67, 22.38], [-1.57, 4.57, 25.32], [-4.72, 0.91, 26.86], [-1.48, 4.62, 28.43], [-2.52, -0.61, 41.23], [-0.14, 0.77, 41.23], [-1.71, 0.8, 39.15], [-1.71, 3.55, 39.15], [-0.9, 2.21, 37.06], [-0.9, 4.96, 37.06], [-2.43, -0.49, 34.93], [-0.06, 0.91, 34.95], [-1.6, 0.89, 32.82], [-1.64, 3.62, 32.83], [-3.3, -1.83, 30.84], [-0.92, -0.51, 30.68], [-0.14, 3.52, 41.23], [-2.52, 2.14, 41.23], [-4.09, 2.18, 39.15], [-4.09, -0.57, 39.15], [-3.28, 3.58, 37.06], [-3.28, 0.83, 37.06], [-0.09, 3.65, 34.94], [-2.47, 2.25, 34.94], [-4.1, 2.34, 32.82], [-3.97, -0.36, 32.85], [-0.68, 2.19, 30.74], [-3.17, 1.1, 30.72]], "largest_force_eV_per_A": 0.058}, "run_times": ["structure search with the learned potential PET-MAD and D3 (60 atoms): 99 s on 16 vCPUs (AMD EPYC).", "r²SCAN+rVV10 potentials and edges of a bulk crystal in our DFT code (6 atoms): 5 s on 16 vCPUs (Intel Xeon).", "HSE06 band edges of a bulk crystal in our DFT code (6 atoms): 6 s on 16 vCPUs (AMD EPYC).", "r²SCAN+rVV10 relaxation of a slab in our DFT code, 3 runs (24 to 60 atoms): 18 to 993 s each on 16 vCPUs (AMD EPYC).", "r²SCAN+rVV10 single point of a slab in our DFT code (60 atoms): 507 s on 60 vCPUs (AMD EPYC).", "r²SCAN+rVV10 single point of a slab in our DFT code, 2 runs (24 to 36 atoms): 37 to 202 s each on 16 vCPUs (AMD EPYC)."]}